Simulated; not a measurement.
{"material": "Pm-3m K₃AuO(110) on Fdd2 Au₂O₃(010)", "family": "junctions of semiconductors and insulators", "design": {"substrate": "Au2O3", "film": "K3AuO", "fit": 1}, "method": "One abrupt interface between two stoichiometric slabs in vacuum, at 0 K, with the film strained to the substrate. Indices are on the axes of each space group's standard setting. Each crystal was relaxed beforehand in r²SCAN+rVV10 in VASP. The learned potential PET-MAD ranked its faces and endings, and with D3 chose the arrangement, and but for magnetic metals and some other magnets set the film's thinning and inner displacements and each slab's far face, which DFT holds as they are. r²SCAN+rVV10 in our DFT code (PAW, 480 eV, dipole correction) relaxed up to 6 Å on each side of the interface, and the same atoms of each slab alone, for up to three pairs of endings. The values are those of the pair with the highest work of separation less the cost of its two cuts, which is the potential's less what the bare slabs gain in DFT. Band edges are those of the unstrained bulk crystals in HSE06, plus any spin–orbit shift from r²SCAN in VASP, lined up by the atoms' potentials in each slab's middle, and followed to the interface along any field there.", "check_against_measurements": {"summary": "The valence offsets were compared with published measurements on 103 pairs, whatever face was measured, and the conduction offsets on 40, many of them derived from measured gaps. They were 0.91 and 0.93 eV off (root mean square). Half of the valence offsets were within 0.38 eV, but 19 missed by over 1 eV, and the worst by 3.9 eV. Sorted afterwards, those with a face that is said to be made neutral by a partly filled plane, or with a warning of a field, did no better than predicting no change, and those with a gap of over 6 eV were about 1.2 eV off. The work and the dipole are unchecked. About a fifth of the library was added after this comparison: most of its magnets, ordered alloys and semimetals, every crystal of over 24 atoms, and those with Pr, Nd or a noble gas.", "properties": {"valence offset": {"bar": "missed, with a mean error in a change of 0.92 eV, against a bar of 0.35 and 1.76 for predicting no change", "least_change_taken_as_resolved": "0.95 eV"}, "conduction offset": {"bar": "missed, with a mean error in a change of 0.70 eV, against a bar of 0.35 and 1.42 for predicting no change", "least_change_taken_as_resolved": "0.95 eV"}}}, "known_limit": "Our DFT code often warns that a k-mesh, which is shifted off Γ, lacks the crystal's symmetry. For 107 bulk crystals with that warning, the HSE06 gaps were within 0.1 eV of VASP's. Its effect on the slabs is untested.", "warnings": ["Nothing tests how far the two crystals would react in time, or whether this interface could be grown. Other faces, endings or oxygen contents can give very different values."], "caution": "Some of these results are doubtful; see the notes after them.", "substrate": {"formula": "Au2O3", "space_group": "Fdd2", "lattice_lengths_A": [10.542, 12.862, 3.847], "face": "(010)", "cells_in_the_ending": 1, "outer_planes_before_relaxing": "O, Au at 0.5 Å, O at 1.1 Å, Au at 1.6 Å", "on_the_relaxed_bare_face": "each element's outermost atom lies at a depth of 0.0 Å for O and 0.5 Å for Au", "hse06_gap_eV": 2.5, "r2scan_rvv10_gap_without_spin_orbit_coupling_eV": 1.28, "spin_orbit_coupling_included": true, "bare_ionisation_energy_eV": 7.56, "bare_electron_affinity_eV": 5.06}, "film": {"formula": "K3AuO", "space_group": "Pm-3m", "lattice_lengths_A": [5.185, 5.185, 5.185], "face": "(110)", "cells_in_the_ending": 1, "outer_planes_before_relaxing": "K, KAuO at 1.8 Å (the cut goes through a plane of K₂, and leaves it partly filled, with K)", "on_the_relaxed_bare_face": "each element's outermost atom lies at a depth of 0.0 Å for K, 1.4 Å for O and 1.5 Å for Au", "note": "The lattice lengths are the unstrained crystal's, and the bare levels the strained film's.", "hse06_gap_eV": 1.41, "r2scan_rvv10_gap_without_spin_orbit_coupling_eV": 0.65, "spin_orbit_coupling_included": true, "bare_ionisation_energy_eV": 2.47, "bare_electron_affinity_eV": 1.07}, "fit": "2 cells of K₃AuO(110) on 4 of Au₂O₃(010), with [1-10] along [001], in 81.1 Å² and 200 atoms; the film is strained by +4.9% and +1.7% in the plane and −2.6% along its normal", "values": {"valence_offset_eV": 0.4, "conduction_offset_eV": -0.69, "work_of_separation_J_per_m2": 1.47, "shortest_distance_across_A": 2.5, "interface_dipole_eV": -4.69, "alignment": "straddling (type I), with the lower conduction edge in K₃AuO and the higher valence edge in K₃AuO"}, "standard_errors": {}, "definitions": {"valence_offset_eV": "The film's valence edge less the substrate's.", "conduction_offset_eV": "The film's conduction edge less the substrate's.", "work_of_separation_J_per_m2": "The energy to part the interface into two relaxed slabs, with the film still strained.", "shortest_distance_across_A": "The shortest distance between an atom of the substrate and one of the film.", "interface_dipole_eV": "How far joining raises the film's levels against the substrate's, from where a common vacuum level puts them."}, "search": ["the learned potential PET-MAD, with D3's dispersion, relaxed 32 placings, and has a work of separation of 1.62 J/m² for this one", "Au₂O₃ ends, before relaxing and in one cell of its face, in O, Au at 0.5 Å, O at 1.1 Å, Au at 1.6 Å", "K₃AuO ends, before relaxing and in one cell of its face, in K, KAuO at 1.8 Å (the cut goes through a plane of K₂, and leaves it partly filled, with K)"], "other_endings": [], "bonding": "shortest distance across 2.50 Å (Au–O, the film's atom first); contacts within 1.17 times their covalent radii and 0.7 Å of both atoms' shortest: K–O 12.3 per nm² at 2.55–2.77 Å, Au–Au 2.5 per nm² at 2.59–2.68 Å, K–Au 6.2 per nm² at 3.22–3.25 Å", "structure": {"cell_A": [[-7.694, 0.0, 0.0], [0.0, -10.542, 0.0], [0.0, 0.0, 57.6]], "symbols": "O Au O Au O O Au O Au O O Au O Au O O Au O Au O O Au O Au O O Au O Au O O Au O Au O O Au O Au O O Au O Au O O Au O Au O O Au O Au O O Au O Au O O Au O Au O O Au O Au O O Au O Au O O Au O Au O O Au O Au O O Au O Au O O Au O Au O O Au O Au O O Au O Au O O Au O Au O O Au O Au O O Au O Au O O Au O Au O O Au O Au O O Au O Au O O Au O Au O K K Au O K K K Au O K K K Au O K K K Au O K K K Au O K K K Au O K K K Au O K K K Au O K K K Au O K K K Au O K K K Au O K K K Au O K", "substrate_atoms": 140, "positions_from_the_learned_potential_A": [[-6.6, -2.61, 7.21], [-5.21, -3.88, 7.72], [-3.85, -5.28, 7.99], [-6.93, -1.42, 8.73], [-4.44, -2.82, 9.35], [-7.24, -0.18, 10.36], [-3.89, -4.04, 10.85], [-6.49, -2.64, 11.44], [-3.87, -1.23, 12.01], [-3.36, -5.08, 12.48], [-4.33, -2.44, 13.58], [-2.91, -3.87, 14.05], [-5.51, -5.27, 14.64], [-4.83, -1.4, 15.23], [-6.25, -2.83, 15.7], [-5.29, -0.19, 16.8], [-5.79, -4.04, 17.27], [-4.55, -2.64, 17.86], [-5.79, -1.23, 18.44], [-5.29, -5.08, 18.91], [-6.25, -2.44, 20.01], [-4.83, -3.87, 20.48], [-3.59, -5.27, 21.07], [-6.75, -1.4, 21.66], [-4.33, -2.83, 22.13], [-7.21, -0.19, 23.23], [-3.86, -4.04, 23.7], [-6.51, -2.6, 24.31], [-3.82, -1.29, 24.9], [-3.36, -5.11, 25.34], [-4.18, -2.57, 26.42], [-2.83, -3.98, 26.96], [-5.94, -5.24, 27.53], [-5.15, -1.32, 28.11], [-6.57, -2.69, 28.52], [-2.75, -2.61, 7.21], [-1.36, -3.88, 7.72], [-0.0, -5.28, 7.99], [-3.08, -1.42, 8.73], [-0.6, -2.82, 9.35], [-3.39, -0.18, 10.36], [-0.05, -4.04, 10.85], [-2.64, -2.64, 11.44], [-0.03, -1.23, 12.01], [-7.21, -5.08, 12.48], [-0.48, -2.44, 13.58], [-6.75, -3.87, 14.05], [-1.66, -5.27, 14.64], [-0.98, -1.4, 15.23], [-2.4, -2.83, 15.7], [-1.44, -0.19, 16.8], [-1.94, -4.04, 17.27], [-0.7, -2.64, 17.86], [-1.94, -1.23, 18.44], [-1.44, -5.08, 18.91], [-2.4, -2.44, 20.01], [-0.98, -3.87, 20.48], [-7.43, -5.27, 21.07], [-2.91, -1.4, 21.66], [-0.48, -2.83, 22.13], [-3.36, -0.19, 23.23], [-0.03, -4.02, 23.69], [-2.58, -2.66, 24.24], [-0.07, -1.19, 24.87], [-7.25, -5.04, 25.32], [-0.63, -2.31, 26.41], [-6.93, -3.71, 26.88], [-1.62, -5.46, 27.99], [-1.33, -1.41, 28.16], [-2.52, -2.95, 28.61], [-4.68, -7.88, 7.21], [-3.28, -9.15, 7.72], [-1.93, -0.0, 7.99], [-5.01, -6.69, 8.73], [-2.52, -8.09, 9.35], [-5.31, -5.45, 10.36], [-1.97, -9.31, 10.85], [-4.56, -7.91, 11.44], [-1.95, -6.51, 12.01], [-1.44, -10.35, 12.48], [-2.4, -7.71, 13.58], [-0.98, -9.14, 14.05], [-3.59, 0.0, 14.64], [-2.91, -6.67, 15.23], [-4.33, -8.1, 15.7], [-3.36, -5.46, 16.8], [-3.87, -9.31, 17.27], [-2.62, -7.91, 17.86], [-3.87, -6.51, 18.44], [-3.36, -10.35, 18.91], [-4.33, -7.71, 20.01], [-2.91, -9.14, 20.48], [-1.66, 0.0, 21.07], [-4.83, -6.67, 21.66], [-2.4, -8.1, 22.13], [-5.29, -5.46, 23.23], [-1.96, -9.3, 23.69], [-4.56, -7.89, 24.3], [-1.99, -6.53, 24.86], [-1.52, -10.36, 25.33], [-2.58, -7.69, 26.39], [-1.23, -9.15, 26.94], [-3.75, -10.52, 27.71], [-3.08, -6.82, 28.33], [-4.6, -8.04, 28.67], [-0.83, -7.88, 7.21], [-7.13, -9.15, 7.72], [-5.77, -0.0, 7.99], [-1.16, -6.69, 8.73], [-6.37, -8.09, 9.35], [-1.47, -5.45, 10.36], [-5.82, -9.31, 10.85], [-0.72, -7.91, 11.44], [-5.8, -6.51, 12.01], [-5.29, -10.35, 12.48], [-6.25, -7.71, 13.58], [-4.83, -9.14, 14.05], [-7.43, 0.0, 14.64], [-6.75, -6.67, 15.23], [-0.48, -8.1, 15.7], [-7.21, -5.46, 16.8], [-0.02, -9.31, 17.27], [-6.47, -7.91, 17.86], [-0.02, -6.51, 18.44], [-7.21, -10.35, 18.91], [-0.48, -7.71, 20.01], [-6.75, -9.14, 20.48], [-5.51, 0.0, 21.07], [-0.98, -6.67, 21.66], [-6.25, -8.1, 22.13], [-1.44, -5.46, 23.23], [-5.78, -9.31, 23.72], [-0.72, -7.92, 24.3], [-5.8, -6.49, 24.88], [-5.24, -10.35, 25.38], [-6.28, -7.7, 26.44], [-4.91, -9.11, 27.02], [-0.06, -10.49, 27.77], [-7.42, -6.56, 27.71], [-0.84, -8.02, 28.47], [-4.6, -8.78, 50.39], [-2.26, -6.15, 48.97], [-6.12, -6.14, 48.86], [-2.65, -8.79, 48.95], [-0.47, -8.79, 47.43], [-4.34, -8.79, 47.0], [-6.44, -6.15, 45.43], [-2.59, -6.15, 45.43], [-6.44, -8.79, 45.43], [-4.51, -8.79, 43.64], [-0.67, -8.79, 43.64], [-2.59, -6.15, 41.86], [-6.44, -6.15, 41.86], [-2.59, -8.79, 41.86], [-0.67, -8.79, 40.07], [-4.51, -8.79, 40.07], [-6.44, -6.15, 38.29], [-2.59, -6.15, 38.29], [-6.44, -8.79, 38.29], [-4.51, -8.79, 36.5], [-0.67, -8.79, 36.5], [-2.66, -6.17, 34.82], [-6.41, -6.19, 34.89], [-2.6, -8.78, 34.66], [-0.85, -8.55, 32.77], [-4.4, -8.61, 32.78], [-4.75, -4.21, 29.6], [-2.82, -6.42, 30.96], [-6.48, -10.08, 32.64], [-6.61, -9.07, 29.78], [-4.6, -3.51, 50.39], [-2.26, -0.88, 48.97], [-6.12, -0.87, 48.86], [-2.65, -3.52, 48.95], [-0.47, -3.52, 47.43], [-4.34, -3.52, 47.0], [-6.44, -0.88, 45.43], [-2.59, -0.88, 45.43], [-6.44, -3.52, 45.43], [-4.51, -3.52, 43.64], [-0.67, -3.52, 43.64], [-2.59, -0.88, 41.86], [-6.44, -0.88, 41.86], [-2.59, -3.52, 41.86], [-0.67, -3.52, 40.07], [-4.51, -3.52, 40.07], [-6.44, -0.88, 38.29], [-2.59, -0.88, 38.29], [-6.44, -3.52, 38.29], [-4.51, -3.52, 36.5], [-0.67, -3.52, 36.5], [-2.58, -0.86, 34.53], [-6.43, -0.63, 34.31], [-2.57, -3.5, 34.78], [-0.49, -3.77, 33.25], [-4.37, -3.74, 32.91], [-6.78, -1.4, 30.83], [-2.42, -0.37, 30.25], [-6.41, -3.68, 31.6], [-0.53, -4.21, 29.91]], "relaxed_positions_A": [[-6.6, -2.61, 7.21], [-5.21, -3.88, 7.72], [-3.85, -5.28, 7.99], [-6.93, -1.42, 8.73], [-4.44, -2.82, 9.35], [-7.24, -0.18, 10.36], [-3.89, -4.04, 10.85], [-6.49, -2.64, 11.44], [-3.87, -1.23, 12.01], [-3.36, -5.08, 12.48], [-4.33, -2.44, 13.58], [-2.91, -3.87, 14.05], [-5.51, -5.27, 14.64], [-4.83, -1.4, 15.23], [-6.25, -2.83, 15.7], [-5.29, -0.19, 16.8], [-5.79, -4.04, 17.27], [-4.55, -2.64, 17.86], [-5.79, -1.23, 18.44], [-5.29, -5.08, 18.91], [-6.25, -2.44, 20.01], [-4.83, -3.87, 20.48], [-3.59, -5.27, 21.07], [-6.75, -1.4, 21.66], [-4.33, -2.83, 22.13], [-7.21, -0.19, 23.23], [-3.87, -4.04, 23.69], [-6.52, -2.6, 24.29], [-3.85, -1.27, 24.87], [-3.36, -5.09, 25.34], [-4.31, -2.54, 26.35], [-2.97, -3.91, 26.95], [-5.75, -5.23, 27.57], [-5.18, -1.36, 28.1], [-6.59, -2.7, 28.54], [-2.75, -2.61, 7.21], [-1.36, -3.88, 7.72], [-0.0, -5.28, 7.99], [-3.08, -1.42, 8.73], [-0.6, -2.82, 9.35], [-3.39, -0.18, 10.36], [-0.05, -4.04, 10.85], [-2.64, -2.64, 11.44], [-0.03, -1.23, 12.01], [-7.21, -5.08, 12.48], [-0.48, -2.44, 13.58], [-6.75, -3.87, 14.05], [-1.66, -5.27, 14.64], [-0.98, -1.4, 15.23], [-2.4, -2.83, 15.7], [-1.44, -0.19, 16.8], [-1.94, -4.04, 17.27], [-0.7, -2.64, 17.86], [-1.94, -1.23, 18.44], [-1.44, -5.08, 18.91], [-2.4, -2.44, 20.01], [-0.98, -3.87, 20.48], [-7.43, -5.27, 21.07], [-2.91, -1.4, 21.66], [-0.48, -2.83, 22.13], [-3.36, -0.19, 23.23], [-0.03, -4.03, 23.7], [-2.62, -2.65, 24.25], [-0.07, -1.2, 24.88], [-7.22, -5.06, 25.33], [-0.6, -2.39, 26.4], [-6.9, -3.78, 26.91], [-1.81, -5.37, 27.72], [-1.34, -1.39, 28.13], [-2.62, -2.86, 28.59], [-4.68, -7.88, 7.21], [-3.28, -9.15, 7.72], [-1.93, -0.0, 7.99], [-5.01, -6.69, 8.73], [-2.52, -8.09, 9.35], [-5.31, -5.45, 10.36], [-1.97, -9.31, 10.85], [-4.56, -7.91, 11.44], [-1.95, -6.51, 12.01], [-1.44, -10.35, 12.48], [-2.4, -7.71, 13.58], [-0.98, -9.14, 14.05], [-3.59, 0.0, 14.64], [-2.91, -6.67, 15.23], [-4.33, -8.1, 15.7], [-3.36, -5.46, 16.8], [-3.87, -9.31, 17.27], [-2.62, -7.91, 17.86], [-3.87, -6.51, 18.44], [-3.36, -10.35, 18.91], [-4.33, -7.71, 20.01], [-2.91, -9.14, 20.48], [-1.66, 0.0, 21.07], [-4.83, -6.67, 21.66], [-2.4, -8.1, 22.13], [-5.29, -5.46, 23.23], [-1.96, -9.3, 23.71], [-4.56, -7.9, 24.26], [-1.97, -6.5, 24.86], [-1.48, -10.33, 25.36], [-2.54, -7.7, 26.37], [-1.17, -9.09, 26.97], [-3.8, -10.54, 27.66], [-3.11, -6.77, 28.21], [-4.57, -8.07, 28.61], [-0.83, -7.88, 7.21], [-7.13, -9.15, 7.72], [-5.77, -0.0, 7.99], [-1.16, -6.69, 8.73], [-6.37, -8.09, 9.35], [-1.47, -5.45, 10.36], [-5.82, -9.31, 10.85], [-0.72, -7.91, 11.44], [-5.8, -6.51, 12.01], [-5.29, -10.35, 12.48], [-6.25, -7.71, 13.58], [-4.83, -9.14, 14.05], [-7.43, 0.0, 14.64], [-6.75, -6.67, 15.23], [-0.48, -8.1, 15.7], [-7.21, -5.46, 16.8], [-0.02, -9.31, 17.27], [-6.47, -7.91, 17.86], [-0.02, -6.51, 18.44], [-7.21, -10.35, 18.91], [-0.48, -7.71, 20.01], [-6.75, -9.14, 20.48], [-5.51, 0.0, 21.07], [-0.98, -6.67, 21.66], [-6.25, -8.1, 22.13], [-1.44, -5.46, 23.23], [-5.79, -9.32, 23.7], [-0.73, -7.9, 24.29], [-5.8, -6.51, 24.85], [-5.26, -10.36, 25.35], [-6.28, -7.76, 26.34], [-4.92, -9.11, 26.95], [-0.02, -10.51, 27.73], [-7.12, -6.62, 27.95], [-0.77, -7.97, 28.54], [-4.61, -8.82, 50.21], [-2.26, -6.19, 48.79], [-6.13, -6.18, 48.68], [-2.66, -8.82, 48.77], [-0.48, -8.83, 47.25], [-4.35, -8.83, 46.82], [-6.44, -6.19, 45.25], [-2.6, -6.19, 45.25], [-6.44, -8.82, 45.25], [-4.52, -8.82, 43.46], [-0.67, -8.82, 43.46], [-2.6, -6.19, 41.68], [-6.44, -6.19, 41.68], [-2.6, -8.82, 41.68], [-0.67, -8.82, 39.89], [-4.52, -8.82, 39.89], [-6.44, -6.19, 38.11], [-2.6, -6.19, 38.11], [-6.44, -8.82, 38.11], [-4.52, -8.82, 36.32], [-0.67, -8.82, 36.32], [-2.9, -6.21, 34.73], [-6.32, -6.32, 34.81], [-2.61, -8.77, 34.47], [-0.91, -8.6, 32.53], [-4.46, -8.67, 32.63], [-4.81, -4.17, 29.68], [-2.88, -6.42, 30.85], [-6.55, -10.13, 32.54], [-6.57, -9.25, 29.74], [-4.61, -3.55, 50.21], [-2.26, -0.92, 48.79], [-6.13, -0.91, 48.68], [-2.66, -3.55, 48.77], [-0.48, -3.55, 47.25], [-4.35, -3.55, 46.82], [-6.44, -0.92, 45.25], [-2.6, -0.92, 45.25], [-6.44, -3.55, 45.25], [-4.52, -3.55, 43.46], [-0.67, -3.55, 43.46], [-2.6, -0.92, 41.68], [-6.44, -0.92, 41.68], [-2.6, -3.55, 41.68], [-0.67, -3.55, 39.89], [-4.52, -3.55, 39.89], [-6.44, -0.92, 38.11], [-2.6, -0.92, 38.11], [-6.44, -3.55, 38.11], [-4.52, -3.55, 36.32], [-0.67, -3.55, 36.32], [-2.42, -0.89, 34.35], [-6.43, -0.62, 34.24], [-2.58, -3.56, 34.6], [-0.63, -4.43, 33.1], [-4.43, -3.49, 32.78], [-7.12, -1.53, 30.88], [-2.61, 0.05, 29.86], [-6.56, -3.82, 31.6], [-0.68, -4.26, 29.75]], "largest_force_eV_per_A": 0.052}, "notes_on_the_results": {"warnings": ["Alone, the slab of Au₂O₃ has states deep in its gap, as a face that isn't fully reconstructed does. Its bare levels, the dipole and the work may therefore be far from a real surface's, and so may the line-up where the crystals hardly bond.", "K₃AuO's bare levels, and so the dipole, are those of its partly filled plane, and may be far from a real surface's. So may the line-up, where the crystals hardly bond.", "The joined cell has next to no gap in r²SCAN, so the offsets depend on how the states there are filled.", "The joined cell has rearranged, moving an atom of K in K₃AuO by 2.9 Å, and another search could end elsewhere.", "The crystals have begun to react or mix, and the values include that. These atoms have lost at least half of their shortest bonds to their own crystal, and are bonded to the other: 1 K of K₃AuO (from O to O)."]}, "run_times": ["structure search with the learned potential PET-MAD and D3 (200 atoms): 640 s on 16 vCPUs (AMD EPYC).", "r²SCAN+rVV10 potentials and edges of a bulk crystal in our DFT code, 2 runs (5 to 10 atoms): 5 to 10 s each on 16 vCPUs (AMD EPYC).", "HSE06 band edges of a bulk crystal in our DFT code, 2 runs (5 to 10 atoms): 5 to 13 s each on 16 vCPUs (AMD EPYC).", "r²SCAN+rVV10 relaxation of a slab in our DFT code, 3 runs (60 to 200 atoms): 41 to 2,029 s each on 16 vCPUs (AMD EPYC).", "r²SCAN+rVV10 single point of a slab in our DFT code, 3 runs (60 to 200 atoms): 42 to 650 s each on 16 vCPUs (AMD EPYC, Intel Xeon)."]}